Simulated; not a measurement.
{"series": "Diffusion of Cl in place of Al, with one Al vacancy, along grain boundaries of CuAl2 (θ phase)", "what_changes": "the boundary", "about": "These values are gathered from the members' own records, and the series may have further members that aren't given here. A pair of members is compared in the methods that have both. The methods disagree on it if two put it in opposite orders, each by more than any stated margin, and it's otherwise too close to tell if one is within that margin. Signs are counted likewise. A percentage is null where the mean size is within the margin. Agreement between methods doesn't show that they're right.", "quantities": [{"quantity": "migration barrier in the easiest direction, in eV", "methods_and_checks": ["r²SCAN forms and saddles in the DFT code, from a learned potential's search, with the other methods as single points on those structures, scaled to their own lattices. They're at 0 K, with one defect in a small periodic cell. Each migration barrier counts from the lowest state in its own cell, so a boundary that binds the mover can have a higher one than the crystal and still carry more. A migration barrier leaves out the cost of forming the defect. Antisites weren't sought beside a guest, while one of the host's own defects stands for any small group that was found with that atom less or more. Too few measurements could be compared to pass or fail our migration barriers in conducting compounds. The mean error of r²SCAN was 1.56 eV for 3 loosely measured activation energies of guests in films of TiN (205% of their size, with all of ours too high). Such measurements disagree widely, and a film may have open gaps between its grains."], "members": [{"member": "(101)[010] symmetric tilt boundary", "r²SCAN": 1.76, "PBEsol": 1.94, "RPBE": 1.63}, {"member": "(112)[1-10] symmetric tilt boundary", "note": "For Cl in place of Al, with one Al vacancy, at the boundary: its route along [11-1] passes a form with an atom on another element's site, and such routes weren't sought systematically. At the boundary a lone Al vacancy's lowest form has antisites in r²SCAN. Those weren't sought systematically beside the guest, so the pair may be only metastable, and its values don't compare with that vacancy's.", "r²SCAN": 1.46, "PBEsol": 1.42, "RPBE": 1.29}, {"member": "Σ5 (310)[001] symmetric tilt boundary", "r²SCAN": 1.51, "PBEsol": 1.33, "RPBE": 1.26}, {"member": "(211) twin boundary", "note": "At the boundary a lone Al vacancy's lowest form has antisites in r²SCAN. Those weren't sought systematically beside the guest, so the pair may be only metastable, and its values don't compare with that vacancy's.", "r²SCAN": 1.2, "PBEsol": 1.13, "RPBE": 1.03}], "agreement": {"margin": 0.05, "all methods": {"on_each_member's_sign": {"agree": 4, "disagree": 0}, "on_each_pair's_order": {"agree": 5, "disagree": 0, "too_close_to_tell": 1}}, "PBEsol against r²SCAN": {"on_each_member's_sign": {"agree": 4, "disagree": 0}, "on_each_pair's_order": {"agree": 5, "disagree": 0, "too_close_to_tell": 1}, "mean_difference": -0.0275, "mean_absolute_difference_as_percent_of_the_mean_size": 7.9, "mean_absolute_difference_in_changes_between_members_as_percent_of_their_mean_size": 64.2}, "RPBE against r²SCAN": {"on_each_member's_sign": {"agree": 4, "disagree": 0}, "on_each_pair's_order": {"agree": 5, "disagree": 0, "too_close_to_tell": 1}, "mean_difference": -0.18, "mean_absolute_difference_as_percent_of_the_mean_size": 12.1, "mean_absolute_difference_in_changes_between_members_as_percent_of_their_mean_size": 20.8}}}, {"quantity": "segregation energy of the lowest state, in eV (negative where it's bound)", "methods_and_checks": ["r²SCAN forms and saddles in the DFT code, from a learned potential's search, with the other methods as single points on those structures, scaled to their own lattices. They're at 0 K, with one defect in a small periodic cell. Each migration barrier counts from the lowest state in its own cell, so a boundary that binds the mover can have a higher one than the crystal and still carry more. A migration barrier leaves out the cost of forming the defect. Antisites weren't sought beside a guest, while one of the host's own defects stands for any small group that was found with that atom less or more. Too few measurements could be compared to pass or fail our migration barriers in conducting compounds. The mean error of r²SCAN was 1.56 eV for 3 loosely measured activation energies of guests in films of TiN (205% of their size, with all of ours too high). Such measurements disagree widely, and a film may have open gaps between its grains. "], "members": [{"member": "(101)[010] symmetric tilt boundary", "r²SCAN": -1.05, "PBEsol": -1.02, "RPBE": -0.98}, {"member": "(112)[1-10] symmetric tilt boundary", "note": "For Cl in place of Al, with one Al vacancy, at the boundary: its route along [11-1] passes a form with an atom on another element's site, and such routes weren't sought systematically. At the boundary a lone Al vacancy's lowest form has antisites in r²SCAN. Those weren't sought systematically beside the guest, so the pair may be only metastable, and its values don't compare with that vacancy's.", "r²SCAN": -0.98, "PBEsol": -1.08, "RPBE": -0.96}, {"member": "Σ5 (310)[001] symmetric tilt boundary", "r²SCAN": -1.6, "PBEsol": -1.49, "RPBE": -1.36}, {"member": "(211) twin boundary", "note": "At the boundary a lone Al vacancy's lowest form has antisites in r²SCAN. Those weren't sought systematically beside the guest, so the pair may be only metastable, and its values don't compare with that vacancy's.", "r²SCAN": -0.52, "PBEsol": -0.55, "RPBE": -0.51}], "agreement": {"margin": 0.05, "all methods": {"on_each_member's_sign": {"agree": 4, "disagree": 0}, "on_each_pair's_order": {"agree": 5, "disagree": 1}}, "PBEsol against r²SCAN": {"on_each_member's_sign": {"agree": 4, "disagree": 0}, "on_each_pair's_order": {"agree": 5, "disagree": 1}, "mean_difference": 0.0025, "mean_absolute_difference_as_percent_of_the_mean_size": 6.5, "mean_absolute_difference_in_changes_between_members_as_percent_of_their_mean_size": 20.8}, "RPBE against r²SCAN": {"on_each_member's_sign": {"agree": 4, "disagree": 0}, "on_each_pair's_order": {"agree": 5, "disagree": 0, "too_close_to_tell": 1}, "mean_difference": 0.085, "mean_absolute_difference_as_percent_of_the_mean_size": 8.2, "mean_absolute_difference_in_changes_between_members_as_percent_of_their_mean_size": 22.4}}}, {"quantity": "migration barrier in the easiest direction less the perfect crystal's, in eV", "methods_and_checks": ["r²SCAN forms and saddles in the DFT code, from a learned potential's search, with the other methods as single points on those structures, scaled to their own lattices. They're at 0 K, with one defect in a small periodic cell. Each migration barrier counts from the lowest state in its own cell, so a boundary that binds the mover can have a higher one than the crystal and still carry more. A migration barrier leaves out the cost of forming the defect. Antisites weren't sought beside a guest, while one of the host's own defects stands for any small group that was found with that atom less or more. Too few measurements could be compared to pass or fail our migration barriers in conducting compounds. The mean error of r²SCAN was 1.56 eV for 3 loosely measured activation energies of guests in films of TiN (205% of their size, with all of ours too high). Such measurements disagree widely, and a film may have open gaps between its grains."], "members": [{"member": "(101)[010] symmetric tilt boundary", "r²SCAN": 0.54, "PBEsol": 0.78, "RPBE": 0.52}, {"member": "(112)[1-10] symmetric tilt boundary", "note": "For Cl in place of Al, with one Al vacancy, at the boundary: its route along [11-1] passes a form with an atom on another element's site, and such routes weren't sought systematically. At the boundary a lone Al vacancy's lowest form has antisites in r²SCAN. Those weren't sought systematically beside the guest, so the pair may be only metastable, and its values don't compare with that vacancy's.", "r²SCAN": 0.24, "PBEsol": 0.27, "RPBE": 0.19}, {"member": "Σ5 (310)[001] symmetric tilt boundary", "r²SCAN": 0.28, "PBEsol": 0.17, "RPBE": 0.16}, {"member": "(211) twin boundary", "note": "At the boundary a lone Al vacancy's lowest form has antisites in r²SCAN. Those weren't sought systematically beside the guest, so the pair may be only metastable, and its values don't compare with that vacancy's.", "r²SCAN": -0.02, "PBEsol": -0.03, "RPBE": -0.07}], "agreement": {"margin": 0.05, "all methods": {"on_each_member's_sign": {"agree": 3, "disagree": 0, "too_close_to_tell": 1}, "on_each_pair's_order": {"agree": 5, "disagree": 0, "too_close_to_tell": 1}}, "PBEsol against r²SCAN": {"on_each_member's_sign": {"agree": 3, "disagree": 0, "too_close_to_tell": 1}, "on_each_pair's_order": {"agree": 5, "disagree": 0, "too_close_to_tell": 1}, "mean_difference": 0.0375, "mean_absolute_difference_as_percent_of_the_mean_size": 36.1, "mean_absolute_difference_in_changes_between_members_as_percent_of_their_mean_size": 63.4}, "RPBE against r²SCAN": {"on_each_member's_sign": {"agree": 3, "disagree": 0, "too_close_to_tell": 1}, "on_each_pair's_order": {"agree": 5, "disagree": 0, "too_close_to_tell": 1}, "mean_difference": -0.06, "mean_absolute_difference_as_percent_of_the_mean_size": 22.2, "mean_absolute_difference_in_changes_between_members_as_percent_of_their_mean_size": 17.4}}}, {"quantity": "activation energy of that mover's dilute flux in the easiest direction less the perfect crystal's, in eV (with the segregation energy counted)", "methods_and_checks": ["r²SCAN forms and saddles in the DFT code, from a learned potential's search, with the other methods as single points on those structures, scaled to their own lattices. They're at 0 K, with one defect in a small periodic cell. Each migration barrier counts from the lowest state in its own cell, so a boundary that binds the mover can have a higher one than the crystal and still carry more. A migration barrier leaves out the cost of forming the defect. Antisites weren't sought beside a guest, while one of the host's own defects stands for any small group that was found with that atom less or more. Too few measurements could be compared to pass or fail our migration barriers in conducting compounds. The mean error of r²SCAN was 1.56 eV for 3 loosely measured activation energies of guests in films of TiN (205% of their size, with all of ours too high). Such measurements disagree widely, and a film may have open gaps between its grains. "], "members": [{"member": "(101)[010] symmetric tilt boundary", "r²SCAN": -0.51, "PBEsol": -0.23, "RPBE": -0.45}, {"member": "(112)[1-10] symmetric tilt boundary", "note": "For Cl in place of Al, with one Al vacancy, at the boundary: its route along [11-1] passes a form with an atom on another element's site, and such routes weren't sought systematically. At the boundary a lone Al vacancy's lowest form has antisites in r²SCAN. Those weren't sought systematically beside the guest, so the pair may be only metastable, and its values don't compare with that vacancy's.", "r²SCAN": -0.75, "PBEsol": -0.82, "RPBE": -0.77}, {"member": "Σ5 (310)[001] symmetric tilt boundary", "r²SCAN": -1.32, "PBEsol": -1.33, "RPBE": -1.2}, {"member": "(211) twin boundary", "note": "At the boundary a lone Al vacancy's lowest form has antisites in r²SCAN. Those weren't sought systematically beside the guest, so the pair may be only metastable, and its values don't compare with that vacancy's.", "r²SCAN": -0.54, "PBEsol": -0.58, "RPBE": -0.58}], "agreement": {"margin": 0.05, "all methods": {"on_each_member's_sign": {"agree": 4, "disagree": 0}, "on_each_pair's_order": {"agree": 5, "disagree": 0, "too_close_to_tell": 1}}, "PBEsol against r²SCAN": {"on_each_member's_sign": {"agree": 4, "disagree": 0}, "on_each_pair's_order": {"agree": 5, "disagree": 0, "too_close_to_tell": 1}, "mean_difference": 0.04, "mean_absolute_difference_as_percent_of_the_mean_size": 12.8, "mean_absolute_difference_in_changes_between_members_as_percent_of_their_mean_size": 40.9}, "RPBE against r²SCAN": {"on_each_member's_sign": {"agree": 4, "disagree": 0}, "on_each_pair's_order": {"agree": 5, "disagree": 0, "too_close_to_tell": 1}, "mean_difference": 0.03, "mean_absolute_difference_as_percent_of_the_mean_size": 7.7, "mean_absolute_difference_in_changes_between_members_as_percent_of_their_mean_size": 21.2}}}]}